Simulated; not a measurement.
{"material": "I-42d AgGaTe₂(110) on Fm-3m PbSe(110)", "family": "junctions of semiconductors and insulators", "design": {"substrate": "PbSe", "film": "AgGaTe2", "fit": 1}, "method": "One abrupt interface between two stoichiometric slabs in vacuum, at 0 K, with the film strained to the substrate. Indices are on the axes of each space group's standard setting. Each crystal was relaxed beforehand in r²SCAN+rVV10 in VASP. The learned potential PET-MAD ranked its faces and endings, and with D3 chose the arrangement, and but for magnetic metals and some other magnets set the film's thinning and inner displacements and each slab's far face, which DFT holds as they are. r²SCAN+rVV10 in our DFT code (PAW, 480 eV, dipole correction) relaxed up to 6 Å on each side of the interface, and the same atoms of each slab alone, for up to three pairs of endings. The values are those of the pair with the highest work of separation less the cost of its two cuts, which is the potential's less what the bare slabs gain in DFT. Band edges are those of the unstrained bulk crystals in HSE06, plus any spin–orbit shift, lined up by the atoms' potentials in each slab's middle, and followed to the interface along any field there. The spin–orbit shifts of PbSe are HSE06's own, on that build. They're how far the whole zone's edges move, against the mean potential, when the coupling is turned on. The spin–orbit shifts of AgGaTe₂ are from r²SCAN in VASP.", "check_against_measurements": {"summary": "The valence offsets were compared with published measurements on 103 pairs, whatever face was measured, and the conduction offsets on 40, many of them derived from measured gaps. They were 0.91 and 0.93 eV off (root mean square). Half of the valence offsets were within 0.38 eV, but 19 missed by over 1 eV, and the worst by 3.9 eV. Sorted afterwards, those with a face that is said to be made neutral by a partly filled plane, or with a warning of a field, did no better than predicting no change, and those with a gap of over 6 eV were about 1.2 eV off. The work and the dipole are unchecked. About a fifth of the library was added after this comparison: most of its magnets, ordered alloys and semimetals, every crystal of over 24 atoms, and those with Pr, Nd or a noble gas.", "properties": {"valence offset": {"bar": "missed, with a mean error in a change of 0.92 eV, against a bar of 0.35 and 1.76 for predicting no change", "least_change_taken_as_resolved": "0.95 eV"}, "conduction offset": {"bar": "missed, with a mean error in a change of 0.70 eV, against a bar of 0.35 and 1.42 for predicting no change", "least_change_taken_as_resolved": "0.95 eV"}}}, "known_limit": "Our DFT code often warns that a k-mesh, which is shifted off Γ, lacks the crystal's symmetry. For 107 bulk crystals with that warning, the HSE06 gaps were within 0.1 eV of VASP's. Its effect on the slabs is untested.", "warnings": ["Nothing tests how far the two crystals would react in time, or whether this interface could be grown. Other faces, endings or oxygen contents can give very different values."], "caution": "Some of these results are doubtful; see the notes after them.", "substrate": {"formula": "PbSe", "space_group": "Fm-3m", "lattice_lengths_A": [6.145, 6.145, 6.145], "face": "(110)", "cells_in_the_ending": 1, "outer_planes_before_relaxing": "PbSe, PbSe at 2.2 Å", "on_the_relaxed_bare_face": "each element's outermost atom lies at a depth of 0.0 Å for Se and 0.1 Å for Pb", "hse06_gap_eV": 0.15, "r2scan_rvv10_gap_without_spin_orbit_coupling_eV": 0.57, "spin_orbit_coupling_included": true, "bare_ionisation_energy_eV": 4.63, "bare_electron_affinity_eV": 4.48}, "film": {"formula": "AgGaTe2", "space_group": "I-42d", "lattice_lengths_A": [6.32, 6.32, 12.068], "face": "(110)", "cells_in_the_ending": 1, "outer_planes_before_relaxing": "AgGaTe₂, AgGaTe₂ at 2.3 Å", "on_the_relaxed_bare_face": "each element's outermost atom lies at a depth of 0.0 Å for Te, 1.2 Å for Ga and 1.3 Å for Ag", "note": "The lattice lengths are the unstrained crystal's, and the bare levels the strained film's.", "hse06_gap_eV": 1.06, "r2scan_rvv10_gap_without_spin_orbit_coupling_eV": 0.77, "spin_orbit_coupling_included": true, "bare_ionisation_energy_eV": 5.19, "bare_electron_affinity_eV": 4.13}, "fit": "1 cell of AgGaTe₂(110) on 2 of PbSe(110), with [1-1-1] along [1-1-2], in 53.4 Å² and 84 atoms; the film is strained by +1.8% and −2.8% in the plane and +0.1% along its normal", "values": {"valence_offset_eV": 0.0, "conduction_offset_eV": 0.91, "work_of_separation_J_per_m2": 0.73, "shortest_distance_across_A": 2.42, "interface_dipole_eV": 0.56, "alignment": "between types I and II, as the two valence edges are nearly level"}, "standard_errors": {}, "definitions": {"valence_offset_eV": "The film's valence edge less the substrate's.", "conduction_offset_eV": "The film's conduction edge less the substrate's.", "work_of_separation_J_per_m2": "The energy to part the interface into two relaxed slabs, with the film still strained.", "shortest_distance_across_A": "The shortest distance between an atom of the substrate and one of the film.", "interface_dipole_eV": "How far joining raises the film's levels against the substrate's, from where a common vacuum level puts them."}, "search": ["the learned potential PET-MAD, with D3's dispersion, relaxed 32 placings, and has a work of separation of 0.72 J/m² for this one", "PbSe ends, before relaxing and in one cell of its face, in PbSe, PbSe at 2.2 Å", "AgGaTe₂ ends, before relaxing and in one cell of its face, in AgGaTe₂, AgGaTe₂ at 2.3 Å"], "other_endings": [], "bonding": "shortest distance across 2.42 Å (Ga–Se, the film's atom first); contacts within 1.17 times their covalent radii and 0.7 Å of both atoms' shortest: Ga–Se 1.9 per nm² at 2.42 Å, Ag–Se 1.9 per nm² at 2.71 Å, Te–Pb 3.7 per nm² at 3.25–3.28 Å, Ag–Pb 1.9 per nm² at 3.40 Å", "structure": {"cell_A": [[4.345, 6.145, 0.0], [-4.345, 6.145, 0.0], [0.0, 0.0, 60.48]], "symbols": "Pb Se Pb Se Pb Se Pb Se Pb Se Pb Se Pb Se Pb Se Pb Se Pb Se Pb Se Pb Se Pb Se Pb Se Pb Se Pb Se Pb Se Pb Se Pb Se Pb Se Pb Se Pb Se Te Ag Ga Te Te Ag Ga Te Te Ag Ga Te Te Ag Ga Te Te Ag Ga Te Te Ag Ga Te Te Ag Ga Te Te Ag Ga Te Te Ag Ga Te Te Ag Ga Te", "substrate_atoms": 44, "positions_from_the_learned_potential_A": [[0.0, 0.2, 7.91], [-0.0, 2.99, 7.87], [2.17, 3.08, 9.82], [-2.17, 6.14, 9.84], [0.0, 0.03, 12.22], [0.0, 3.04, 12.22], [2.17, 3.07, 14.31], [-2.17, 6.14, 14.31], [0.0, 0.0, 16.48], [-0.0, 3.07, 16.48], [2.17, 3.07, 18.65], [-2.17, 6.14, 18.65], [-0.0, 0.0, 20.82], [-0.0, 3.07, 20.82], [2.17, 3.07, 23.0], [-2.17, 6.14, 23.0], [4.33, 6.13, 25.14], [0.0, 3.06, 25.21], [2.13, 3.11, 27.41], [-2.14, 6.14, 27.36], [0.03, 0.16, 29.4], [0.01, 2.99, 29.43], [0.0, 6.34, 7.91], [-0.0, 9.13, 7.87], [-2.18, 3.08, 9.82], [2.17, 6.14, 9.84], [0.0, 6.17, 12.22], [0.0, 9.18, 12.22], [-2.17, 3.07, 14.31], [2.17, 6.14, 14.31], [0.0, 6.14, 16.48], [0.0, 9.22, 16.48], [-2.17, 3.07, 18.65], [2.17, 6.14, 18.65], [-0.0, 6.14, 20.82], [0.0, 9.22, 20.82], [2.17, 9.22, 23.0], [2.17, 6.14, 23.0], [0.01, 6.17, 25.14], [0.0, 9.21, 25.11], [-2.16, 3.07, 27.45], [2.15, 6.14, 27.31], [-0.03, 6.1, 29.47], [-0.02, 9.09, 29.64], [-0.11, 2.44, 52.61], [-2.34, 7.47, 51.34], [2.3, 7.5, 51.42], [0.08, 8.72, 51.97], [2.11, 5.42, 49.87], [-0.04, 3.49, 50.05], [-0.03, 10.13, 49.77], [-2.16, 5.37, 49.64], [-0.05, 8.54, 47.64], [2.19, 6.95, 47.57], [-2.15, 6.98, 47.56], [0.08, 2.39, 47.48], [-2.08, 5.46, 45.41], [0.02, 10.03, 45.32], [0.02, 3.9, 45.33], [2.12, 5.47, 45.25], [-0.05, 2.4, 43.17], [-2.16, 6.95, 43.1], [2.19, 6.98, 43.09], [0.08, 8.53, 43.01], [2.26, 5.46, 40.94], [0.02, 3.88, 40.85], [0.02, 10.05, 40.86], [-2.22, 5.47, 40.78], [-0.05, 8.54, 38.69], [2.19, 6.95, 38.63], [-2.15, 6.98, 38.62], [0.08, 2.39, 38.53], [-2.1, 5.43, 36.49], [-0.01, 9.99, 36.34], [0.02, 3.91, 36.39], [2.13, 5.48, 36.28], [-0.03, 2.4, 34.24], [-2.14, 6.95, 34.24], [2.21, 6.99, 34.13], [0.1, 8.53, 33.99], [2.31, 5.5, 31.95], [-0.06, 3.93, 31.99], [0.16, 10.05, 31.87], [-2.26, 5.68, 31.81]], "relaxed_positions_A": [[0.0, 0.2, 7.91], [-0.0, 2.99, 7.87], [2.17, 3.08, 9.82], [-2.17, 6.14, 9.84], [0.0, 0.03, 12.22], [0.0, 3.04, 12.22], [2.17, 3.07, 14.31], [-2.17, 6.14, 14.31], [0.0, 0.0, 16.48], [0.0, 3.07, 16.48], [2.17, 3.07, 18.65], [-2.17, 6.14, 18.65], [0.0, 0.0, 20.82], [0.0, 3.07, 20.82], [2.17, 3.07, 23.0], [-2.17, 6.14, 23.0], [4.33, 6.14, 25.12], [-0.0, 3.05, 25.2], [2.13, 3.13, 27.39], [-2.14, 6.13, 27.36], [0.02, 0.17, 29.38], [0.01, 3.06, 29.4], [0.0, 6.34, 7.91], [-0.0, 9.13, 7.87], [-2.18, 3.08, 9.82], [2.17, 6.14, 9.84], [0.0, 6.17, 12.22], [0.0, 9.18, 12.22], [-2.17, 3.07, 14.31], [2.17, 6.14, 14.31], [0.0, 6.14, 16.48], [0.0, 9.22, 16.48], [-2.17, 3.07, 18.65], [2.17, 6.14, 18.65], [0.0, 6.14, 20.82], [0.0, 9.22, 20.82], [2.17, 9.22, 23.0], [2.17, 6.14, 23.0], [0.01, 6.19, 25.12], [0.0, 9.21, 25.11], [-2.16, 3.1, 27.43], [2.14, 6.13, 27.31], [-0.03, 6.13, 29.43], [-0.03, 9.16, 29.61], [-0.11, 2.43, 52.58], [-2.34, 7.47, 51.32], [2.31, 7.5, 51.4], [0.08, 8.72, 51.95], [2.11, 5.42, 49.85], [-0.03, 3.49, 50.03], [-0.03, 10.13, 49.75], [-2.15, 5.37, 49.62], [-0.04, 8.54, 47.62], [2.19, 6.95, 47.55], [-2.15, 6.98, 47.54], [0.09, 2.38, 47.46], [-2.08, 5.46, 45.39], [0.02, 10.03, 45.3], [0.03, 3.9, 45.3], [2.13, 5.47, 45.23], [-0.04, 2.4, 43.14], [-2.15, 6.95, 43.08], [2.2, 6.98, 43.07], [0.09, 8.53, 42.98], [2.27, 5.46, 40.91], [0.02, 3.88, 40.82], [0.03, 10.05, 40.83], [-2.22, 5.47, 40.75], [-0.04, 8.54, 38.67], [2.19, 6.95, 38.6], [-2.15, 6.98, 38.59], [0.09, 2.38, 38.51], [-2.1, 5.43, 36.49], [-0.01, 9.98, 36.31], [0.03, 3.91, 36.37], [2.12, 5.48, 36.26], [-0.03, 2.38, 34.24], [-2.14, 6.92, 34.22], [2.2, 6.97, 34.1], [0.09, 8.52, 33.98], [2.31, 5.47, 31.95], [-0.06, 3.9, 31.98], [0.17, 10.05, 31.85], [-2.25, 5.65, 31.79]], "largest_force_eV_per_A": 0.058}, "notes_on_the_results": {"warnings": ["Spin–orbit coupling may close or invert PbSe's gap, so its edges may be out by a few tenths of an eV.", "The comparison with measurements had no search of the whole zone, and took every spin–orbit shift from r²SCAN, so it doesn't test how the edges of PbSe are found here."]}, "run_times": ["structure search with the learned potential PET-MAD and D3 (84 atoms): 191 s on 16 vCPUs (AMD EPYC).", "r²SCAN+rVV10 potentials and edges of a bulk crystal in our DFT code, 2 runs (2 to 8 atoms): 4 to 8 s each on 16 vCPUs (AMD EPYC).", "HSE06 band edges of a bulk crystal in our DFT code, 2 runs (2 to 8 atoms): 6 to 13 s each on 16 vCPUs (AMD EPYC).", "r²SCAN+rVV10 relaxation of a slab in our DFT code, 3 runs (40 to 84 atoms): 36 to 90 s each on 16 vCPUs (AMD EPYC).", "r²SCAN+rVV10 single point of a slab in our DFT code, 3 runs (40 to 84 atoms): 52 to 162 s each on 16 vCPUs (AMD EPYC).", "HSE06 band edges of PbSe, at listed points and over the zone, in our DFT code (2 atoms): 9 s on 16 vCPUs (Intel Xeon).", "HSE06 band edges of PbSe over the zone, without and with spin–orbit coupling, each started from r²SCAN, in our DFT code (2 atoms): 41 s on 16 vCPUs (Intel Xeon).", "HSE06 band edges of AgGaTe₂, at listed points and over the zone, in our DFT code (8 atoms): 16 s on 16 vCPUs (AMD EPYC)."]}